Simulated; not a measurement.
{"property": "nucleation of a metal on a surface: a small cluster, flat against heaped", "metal": "Mo", "atoms": 3, "substrate": "bare tetragonal W₂N(001), of the β-Mo₂N type", "series": ["Mo clusters on bare tetragonal W₂N(001), of the β-Mo₂N type, by the number of atoms", "Clusters of 3 atoms on bare tetragonal W₂N(001), of the β-Mo₂N type, by the metal", "Clusters of 3 Mo atoms, by the substrate"], "slab": "The slab was cut from the bulk crystal, with 4 atomic layers. The lowest 2 are held at the bulk's places. Its cell has 96 atoms. This ordered crystal is a model of the cubic phase, whose N atoms are disordered. So a structure in which the slab's atoms have moved far can count some of that gain as binding.", "method": "Plane-wave PAW DFT, with a dipole correction, a 3×3 k-mesh and 0.15 eV of Gaussian smearing, from which the energies are extrapolated to none. PBEsol (cutoff 510 eV) chose the structures. r²SCAN+rVV10 (510 eV) and RPBE (510 eV) relaxed those again wherever they give a value, with no wider search. All are on r²SCAN+rVV10's lattice. In the DFT code each final energy had a search for lower electronic states with collinear spins, which doesn't try every magnetic order. There is no spin–orbit, zero-point or thermal term, and no vibrations were calculated. The free atom is in each method's lowest state, which needn't be the real atom's.", "search": "The learned potentials PET-MAD-S v1.6.0 and PET-OMat-S v1.0.0 (with D3) and a third one relaxed 370 random, grown and altered starts, and any that split or came within 4.3 Å of its periodic image was dropped. PBEsol at 450 eV on a 2×2 k-mesh shifted off Γ began to relax 12 of their low structures, and went on with 5, of which 2 had the full settings. A potential also chose some of the relaxations' steps, but every structure here ends on DFT's own forces (at most 0.06 eV/Å, or 0.08 in the other relaxed methods).", "definitions": "A cluster is heaped if an atom sits on top of others, or stands over 1.2 Å above one and clearly further from the slab, so an upright one counts. Any other is called flat, and can be tilted, puckered or even three-dimensional. Either may be a saddle. One under which a bond of the slab has parted counts apart, as reacted. Reactions, alloying and defects weren't searched for. But for their difference, the energies are of the lower of flat and heaped, and a positive binding is a gain.", "known_errors": "This method missed our own marks against measurements. In r²SCAN+rVV10, dimers' binding on metals had a median error of 47% (0.09 eV; always guessing the measured median gives 34%), too strong in 6 of 14, with the right sign in 10 of 11 changes over 0.1 eV. Lone atoms' binding, nearly all on metals, had a median error of 26% (0.53 eV; always guessing the measured median gives 15%), too strong in 21 of 26, with the right sign in 48 of 62 changes over 0.1 eV. Whether the flat cluster of six is the lower gave the observed wetting in 50 of 59 pairs, and wrongly said 'wets' in 9 and 'does not wet' in 0, while guessing that metals alone are wetted gets 50. No nitride, silica or passivated face was among these. A search of twice the effort from another seed, on 25 random pairs of this sort, ended over 0.1 eV lower for 8 of 129 structures and as much higher for 1 (by at most 1.2 eV, or 11% of that one's binding against free atoms). It found 6 forms that the first hadn't, and missed 3. With a denser mesh (and a metal one layer thicker) or a wider sheet, the binding per atom of 12 clusters of four against free atoms moved by at most 0.09 eV (2%). Heaped less flat moved by at most 0.11 eV (10% of its mean size), but for one case whose new search missed the lowest heap, by 2.0 eV.", "doubts": ["Some of these results are doubtful; see the notes after them."], "energies_eV": {"binding per atom, against lone adatoms": {"PBEsol": 0.53, "r²SCAN+rVV10": 0.54, "RPBE": 0.46}, "binding of the last atom, against a lone adatom": {"PBEsol": 1.18, "r²SCAN+rVV10": 1.16, "RPBE": 0.93}, "energy per atom over the bulk metal": {"PBEsol": 1.35, "r²SCAN+rVV10": 1.28, "RPBE": 1.37}, "binding per atom, against free atoms": {"PBEsol": 5.77, "r²SCAN+rVV10": 4.71, "RPBE": 4.28}}, "agreement_on_the_sign": {"binding per atom, against lone adatoms": "all 3 methods agree"}, "forms_not_found": {"heaped": "The potentials' search gave no heaped structure, so DFT tried none."}, "reacted_over_the_lowest_intact_in_PBEsol_eV": -1.68, "structures_in_PBEsol": {"surface_cell_ang": [[12.1, 0.0], [0.0, 12.1]], "flat": {"shape": "planar", "raised_atoms": 0, "distances_between_neighbours_ang": [2.5, 2.5], "each_atom's_nearest_in_the_slab_ang": ["W 2.51, W 2.53, W 2.75, W 2.87", "W 2.51, W 2.53, W 2.75, W 2.87", "N 1.98"], "heights_over_the_clean_slab's_highest_atom_but_H_ang": [1.29, 1.29, 1.55], "largest_move_of_a_slab_atom_but_H_ang": 0.42, "bader_charge_e": 0.16, "atoms'_Hirshfeld_moments_muB": [0.2, 0.2, 0.3], "moment_of_the_cell_muB": 0.7, "work_function_eV": 3.96, "binding_within_the_cluster_lifted_off_and_frozen_eV": 5.25, "binding_of_that_frozen_cluster_to_the_slab_eV": 12.06, "distance_to_its_periodic_image_ang": 9.6, "atoms_from_its_middle_ang": ["Mo 1.73 -0.99 -0.09", "Mo -0.99 1.73 -0.09", "Mo -0.74 -0.75 0.17"], "nearest_slab_atoms_ang": ["N -1.14 -1.14 -1.73", "W 0.82 0.82 -1.57", "W -2.50 0.51 -1.69", "W 0.51 -2.50 -1.70", "W 3.47 -2.48 -1.61", "W -2.48 3.47 -1.61", "W 3.62 0.48 -1.66", "W 0.48 3.62 -1.66", "W -2.63 -2.63 -1.60", "W 2.07 -0.97 -3.38", "W -0.97 2.07 -3.38"]}, "reacted": {"shape": "planar", "distances_between_neighbours_ang": [3.1, 3.11], "each_atom's_nearest_in_the_slab_ang": ["W 2.51, W 2.55, W 2.60, W 2.60", "N 1.94", "N 1.94"], "heights_over_the_clean_slab's_highest_atom_but_H_ang": [1.14, 1.33, 1.33], "slab_bonds_parted": {"N–W": 6}, "largest_move_of_a_slab_atom_but_H_ang": 1.84, "bader_charge_e": 0.57, "atoms'_Hirshfeld_moments_muB": [0.0, 0.0, 0.0], "moment_of_the_cell_muB": 0.0, "work_function_eV": 3.81, "distance_to_its_periodic_image_ang": 9.0, "atoms_from_its_middle_ang": ["Mo -1.15 1.15 -0.13", "Mo -0.78 -1.93 0.06", "Mo 1.93 0.78 0.06"], "nearest_slab_atoms_ang": ["N -2.71 -1.88 -0.16", "N 1.87 2.71 -0.16", "W 3.34 -0.29 -1.61", "W 0.29 -3.34 -1.61", "W 0.34 -0.34 -1.48", "W -2.68 2.68 -1.47", "W -2.85 -0.34 -1.41", "W 0.34 2.85 -1.41", "W 3.34 2.85 -1.48", "W -2.85 -3.34 -1.48", "W -1.23 1.23 -3.25"]}}, "lone_adatom": {"binding_against_the_free_atom_eV": {"PBEsol": 5.24, "r²SCAN+rVV10": 4.17, "RPBE": 3.82}, "in_PBEsol": {"each_atom's_nearest_in_the_slab_ang": ["W 2.53, W 2.53, W 2.61, W 2.61"], "heights_over_the_clean_slab's_highest_atom_but_H_ang": [1.26], "largest_move_of_a_slab_atom_but_H_ang": 0.11, "bader_charge_e": -0.08, "atoms'_Hirshfeld_moments_muB": [0.0], "moment_of_the_cell_muB": 0.0, "work_function_eV": 3.77}}, "free_atom's_unpaired_electrons": {"PBEsol": 6.0, "r²SCAN+rVV10": 6.0, "RPBE": 6.0}, "bulk_metal_cohesive_energy_eV": {"PBEsol": 7.12, "r²SCAN+rVV10": 5.99, "RPBE": 5.65}, "clean_slab_in_PBEsol": {"work_function_eV": 4.0}, "other_runs": "Those of the lone adatom, the clean slab and the other references are in this pair's record of two atoms, and each smaller cluster's in its own.", "notes_on_the_results": {"doubts": ["With 1, 2 and 3 Mo a reacted structure lies lower in PBEsol, so the intact ones that the energies use are only metastable.", "The clean slab is magnetic in r²SCAN+rVV10, which may be an artefact, and the energies there include whatever of that magnetism the metal quenches."]}, "run_times": ["relaxations with a learned potential, and not DFT, 3 runs (99 atoms): 1 to 14 s each on one shared H100.", "search for a cluster's structures on the learned potential PET-MAD-S v1.6.0 (99 atoms): 643 s on 8 vCPUs (Intel Xeon).", "search for a cluster's structures on the learned potential PET-OMat-S v1.0.0 (99 atoms): 475 s on 8 vCPUs (AMD EPYC).", "PBEsol points of a first look at a cluster, in the DFT code, 4 runs (99 atoms): 198 to 264 s each on 16 vCPUs (Intel Xeon).", "PBEsol points of a first look at a cluster (first steps chosen on PET-MAD-S v1.6.0, corrected to them), in the DFT code, 5 runs (99 atoms): 146 to 311 s each on 16 vCPUs (AMD EPYC, Intel Xeon).", "PBEsol points of a first look at a cluster (first steps chosen on PET-OMat-S v1.0.0, corrected to them), in the DFT code, 3 runs (99 atoms): 190 to 218 s each on 16 vCPUs (AMD EPYC, Intel Xeon).", "PBEsol points that relax a cluster (first steps chosen on PET-OMat-S v1.0.0, corrected to them), in the DFT code, 3 runs (99 atoms): 119 to 266 s each on 8 vCPUs (AMD EPYC, Intel Xeon).", "PBEsol points that relax a cluster, in the DFT code (99 atoms): 135 s on 8 vCPUs (AMD EPYC).", "PBEsol points that relax a cluster (first steps chosen on PET-MAD-S v1.6.0, corrected to them), in the DFT code (99 atoms): 192 s on 8 vCPUs (AMD EPYC).", "PBEsol points that relax a cluster, with the search for lower states (first steps chosen on PET-OMat-S v1.0.0, corrected to them), in the DFT code, 2 runs (99 atoms): 420 to 1,200 s each on 32 vCPUs (AMD EPYC, Intel Xeon).", "r²SCAN+rVV10 points that relax a cluster, with the search for lower states (first steps chosen on PET-OMat-S v1.0.0, corrected to them), in the DFT code (99 atoms): 1,656 s on 32 vCPUs (AMD EPYC).", "RPBE points that relax a cluster, with the search for lower states (first steps chosen on PET-OMat-S v1.0.0, corrected to them), in the DFT code (99 atoms): 1,587 s on 32 vCPUs (AMD EPYC).", "PBEsol single points of a cluster lifted off its slab, with the search for lower states, in the DFT code (3 atoms): 31 s on 8 vCPUs (AMD EPYC)."]}